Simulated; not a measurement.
{"series": "The size of Cu on a site of In in crystals with a gap, at the charge 0", "what_changes": "the host", "about": "These values are gathered from the members' own records, and the series may have further members that aren't given here. A pair of members is compared in the methods that have both. The methods disagree on it if two put it in opposite orders, each by more than any stated margin, and it's otherwise too close to tell if one is within that margin. Signs are counted likewise. A percentage is null where the mean size is within the margin. Agreement between methods doesn't show that they're right.", "quantities": [{"quantity": "the relaxation volume, in Å³", "methods_and_checks": ["Plane-wave PAW DFT, from supercells' stresses, with each method on its own lattice. Against measurements, and as a share of their mean size, HSE06 missed the volumes of 12 dopants in Si, Ge, GaAs and diamond by 20% on average, the pressure shifts of 16 levels in Si, Ge, GaAs and InP by 19%, and the traceless dipoles of 6 defects in Si and diamond by 26%, with every clear sign right. Most of those levels' shifts are largely the band's own. No other host was checked, and so no oxide or nitride."], "members": [{"member": "bixbyite In2O3", "HSE06": -8.5, "DD-r²SCAN": -8.8, "r²SCAN": -8.4, "HSEsol": -8.6}, {"member": "zinc-blende InP", "HSE06": -16.4, "DD-r²SCAN": -17.4, "r²SCAN": -18.5}], "agreement": {"margin": 0.7, "all methods": {"on_each_member's_sign": {"agree": 2, "disagree": 0}, "on_each_pair's_order": {"agree": 1, "disagree": 0}}, "DD-r²SCAN against HSE06": {"on_each_member's_sign": {"agree": 2, "disagree": 0}, "on_each_pair's_order": {"agree": 1, "disagree": 0}, "mean_difference": -0.65, "mean_absolute_difference_as_percent_of_the_mean_size": 5.2, "mean_absolute_difference_in_changes_between_members_as_percent_of_their_mean_size": 8.9}, "r²SCAN against HSE06": {"on_each_member's_sign": {"agree": 2, "disagree": 0}, "on_each_pair's_order": {"agree": 1, "disagree": 0}, "mean_difference": -1.0, "mean_absolute_difference_as_percent_of_the_mean_size": 8.8, "mean_absolute_difference_in_changes_between_members_as_percent_of_their_mean_size": 27.8}}}]}